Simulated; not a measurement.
{"property": "ideal tensile strength", "host": "Ru", "host_structure": "hcp", "load": "tension along [0 0 0 1]", "guest": "P on 1 of 16 Ru sites", "cell": "Ru15P", "series": ["The ideal strength of hcp Ru in tension along [0 0 0 1], with a guest on 1 of 16 Ru sites", "The ideal strength of hcp Ru in tension along [0 0 0 1], by its share of P on Ru sites"], "definition": "The crystal is stretched along [0 0 0 1], which is z, with its atoms and the other five stresses relaxed. The x axis is along [2 -1 -1 0]. The guests form an ordered, neutral superlattice, whether or not so much would dissolve. Its planes of guests can set the peak, so a random solution's strength may be quite different. The ideal strength is the first peak of the true stress against the engineering strain, along a path that keeps the cell's periodicity and the symmetry that the load leaves. It is an upper bound for a crystal with no defects, and real ones usually fail far below it.", "method": "r²SCAN, PBEsol and RPBE each relaxed the crystal and followed its own path, in VASP 6.6.1 (a patched build), in a cell of 16 atoms with 486 k-points and Methfessel–Paxton smearing of 0.2 eV. All values are from plane waves to 600 eV and the PAW datasets Ru_sv_GW and P_h. Stresses were corrected for the basis's Pulay stress. An optimiser of ours relaxed whatever the load's symmetry leaves free, until what was left should change the stress by about 1% or 0.02 GPa, though a point, even the peak, can be some 6% high where the crystal is about to give way. The highest point was then nudged, within that symmetry, and relaxed again more tightly. A fall of under 2% or 0.12 GPa isn't counted as a peak. The peak is the highest calculated point, so its strain can be off by half a step, and its stress can be about 2% low. The runs had no spin. With no load, the cell was also relaxed from a shake, which lowered it by 0.09 eV and was kept. The pure host that it's compared with was followed in the same supercell, with only the symmetry of the guest's site, so that it too can give way by a soft phonon that those allow. The pure host's path, on its own usual k-mesh, was tested near its highest stress, and further back if it was unstable there. The test took the phonons by finite displacements (Phonopy), at the 18 wavevectors of a supercell of 36 atoms with 216 k-points, and long waves in every direction from the elastic constants under that stress. It misses instabilities at other wavevectors, and any that has healed by that strain. Wavevectors are in the conventional cell's reciprocal vectors. There is no spin–orbit coupling, zero-point motion or temperature.", "known_errors": "Values of this sort haven't been checked against measurements. In a sample of cases, a finer k-mesh with less smearing moved most peaks by under 1%, but several metals' by up to 7%. Where a curve pauses, the mesh can also decide whether that pause counts as the first peak, and so change the value severalfold. Single points in a second code, our DFT code, on the same structures gave most peak stresses within 2%, and all over 1 GPa within 6%. A metal's first slope is less certain than its peak. In tests of a metal with a guest, the finer mesh moved changes from the pure host of under 20% by up to 2 percentage points, so a smaller change means little.", "doubts": ["Some of these results are doubtful; see the notes after them."], "peak_stress_GPa": {"r2SCAN": 30.9, "PBEsol": 33.6, "RPBE": 27.7}, "agreement": "The methods span 5.9 GPa, or 19% of their mean size.", "strain_at_the_peak_percent": {"r2SCAN": 10.0, "PBEsol": 11.0, "RPBE": 10.0}, "how_the_path_ends": {"r2SCAN, PBEsol and RPBE": "The stress passes through a smooth peak."}, "earlier_instability": "Whether a distortion that the path forbids sets in earlier wasn't tested. In r²SCAN, in the pure host, the path becomes unstable at about 7.2% strain and 34.7 GPa, which is 65% of its highest stress of 53.2 in its own cell, by a soft phonon at q = (0, 0.333, 0). So the guest's cell may not reach its peak either.", "pure_host_peak_stress_on_the_same_k_points_GPa": {"r2SCAN": 45.5, "PBEsol": 47.7, "RPBE": 39.8}, "change_from_the_pure_host_percent": {"r2SCAN": -32.0, "PBEsol": -29.6, "RPBE": -30.4}, "agreement_on_the_change": "The methods agree on the sign. They span 2.4 percentage points, or 8% of their mean size.", "unstrained_crystal": {"space_group": "Pm (6)", "conventional_cell_to_which_the_indices_refer_as_a_mean_over_the_supercell": {"r2SCAN": {"a_ang": 2.697, "c_ang": 4.27, "gamma": 120.0}, "PBEsol": {"a_ang": 2.684, "c_ang": 4.252, "gamma": 120.0}, "RPBE": {"a_ang": 2.727, "c_ang": 4.322, "gamma": 120.0}}, "volume_that_the_guest_adds_good_to_about_1_r2SCAN_ang3": -0.7, "structure_r2SCAN": {"cell_ang": [[5.393, 0.0, 0.0], [-2.696, 4.671, 0.0], [0.0, 0.0, 8.539]], "atoms_ang": ["Ru 1.303 0.730 3.214", "Ru -0.002 1.553 5.337", "Ru 1.303 0.730 7.460", "Ru -1.261 3.675 1.067", "Ru 0.058 3.095 3.214", "Ru -1.331 3.846 5.337", "Ru 0.058 3.095 7.459", "Ru 2.467 1.582 1.067", "Ru 4.026 0.834 3.214", "Ru 2.648 1.557 5.337", "Ru 4.026 0.834 7.459", "Ru 1.485 4.071 1.067", "Ru 2.694 3.110 3.246", "Ru 1.373 3.927 5.337", "Ru 2.694 3.110 7.427", "P -0.002 1.551 1.067"]}}, "path_r2SCAN": {"columns": ["strain_percent", "stress_GPa", "energy_meV_per_atom", "volume_change_percent", "strain_along_x_percent", "strain_along_y_percent", "the_Ru–Ru_bond_that_stretches_most_ang"], "rows": ["0.0 | 0.01 | 0.0 | 0.0 | 0.0 | 0.0 | 2.757", "1.0 | 4.25 | 1.8 | 0.5 | -0.3 | -0.3 | 2.787", "2.5 | 10.3 | 10.8 | 1.3 | -0.6 | -0.6 | 2.832", "5.0 | 19.4 | 41.6 | 2.8 | -1.1 | -1.1 | 2.911", "7.5 | 26.9 | 89.0 | 4.5 | -1.4 | -1.4 | 2.995", "8.8 | 29.4 | 117.5 | 5.3 | -1.6 | -1.6 | 3.042", "10.0 | 30.9 | 148.2 | 6.1 | -1.8 | -1.8 | 3.094", "10.6 | 30.5 | 163.9 | 6.4 | -1.9 | -1.9 | 3.12", "11.2 | 29.7 | 178.8 | 6.7 | -2.1 | -2.1 | 3.146", "12.5 | 28.7 | 207.8 | 7.3 | -2.4 | -2.3 | 3.194"]}, "path_PBEsol_strain_percent_and_stress_GPa": "0.0 0.01; 1.0 4.43; 2.5 10.7; 5.0 20.4; 7.5 28.4; 8.8 31.3; 10.0 33.3; 11.0 33.6; 12.5 32.6; 15.0 31.6", "path_RPBE_strain_percent_and_stress_GPa": "0.0 0.0; 1.0 3.75; 2.5 9.15; 5.0 17.4; 7.5 23.9; 8.8 26.2; 10.0 27.7; 11.2 27.1; 12.5 26.4", "at_the_highest_stress_r2SCAN": {"space_group": "Pm (6)", "stresses_xx_yy_zz_yz_xz_xy_GPa_tension_positive": [-0.07, -0.03, 30.9, 0.0, 0.0, 0.0], "bonds_in_the_cell_with_their_lengths_unstrained_and_here_ang": ["6 Ru–Ru: 2.76 to 3.09", "2 Ru–P: 2.64 to 2.95", "2 Ru–P: 2.64 to 2.94", "2 Ru–P: 2.65 to 2.94", "6 Ru–Ru: 2.59 to 2.81", "6 Ru–Ru: 2.60 to 2.79", "6 Ru–Ru: 2.67 to 2.82", "16 more sets", "2 Ru–Ru: 2.76 to 2.67", "4 Ru–Ru: 2.76 to 2.66", "3 Ru–P: 2.47 to 2.32"], "structure": {"cell_ang": [[5.296, 0.0, 0.0], [-2.648, 4.586, 0.0], [0.0, 0.0, 9.393]], "atoms_ang": ["Ru 1.321 0.748 3.683", "Ru -0.003 1.525 5.870", "Ru 1.321 0.748 8.057", "Ru -1.165 3.535 1.174", "Ru 0.009 3.060 3.683", "Ru -1.333 3.790 5.870", "Ru 0.009 3.060 8.057", "Ru 2.325 1.529 1.174", "Ru 3.957 0.767 3.686", "Ru 2.623 1.544 5.870", "Ru 3.957 0.767 8.055", "Ru 1.490 4.098 1.174", "Ru 2.644 3.053 3.521", "Ru 1.348 3.825 5.870", "Ru 2.644 3.053 8.219", "P 0.002 1.526 1.174"]}}, "notes_on_the_results": {"doubts": ["At the highest stress, r²SCAN has a state with moments of up to 0.33 μB that is 1.0 meV an atom lower. On the same structure its stress is about 30.4 GPa, against 30.9 without spin.", "The guest's cell distorts with no load, and only one of that distortion's orientations to the load was followed.", "The pure host kept the undistorted site's symmetry, so part of the change may be from a soft phonon that only the guest's cell could take up."]}, "run_times": ["r²SCAN relaxation of the crystal, in VASP, 2 runs (2 atoms): 38 to 491 s each on 16 vCPUs (AMD EPYC).", "r²SCAN relaxations of the crystal with its guest, in VASP (16 atoms): 10,539 s on 32 vCPUs (AMD EPYC).", "r²SCAN relaxations along the path, in VASP, 16 runs (16 atoms): 1,295 to 5,741 s each on 32 vCPUs (AMD EPYC, Intel Xeon).", "r²SCAN relaxations along the path, in VASP (2 atoms): 994 s on 16 vCPUs (AMD EPYC).", "r²SCAN phonons and stiffness of the unstrained crystal, in VASP (36 atoms): 9,406 s on 32 vCPUs (AMD EPYC).", "r²SCAN phonons and stiffness of the strained crystal, in VASP, 4 runs (36 atoms): 5,567 to 13,178 s each on 32 vCPUs (AMD EPYC, Intel Xeon).", "r²SCAN relaxation of the crystal, in VASP (16 atoms): 401 s on 32 vCPUs (Intel Xeon).", "r²SCAN single point at the peak, and a trial of moments, in VASP (16 atoms): 4,570 s on 32 vCPUs (AMD EPYC).", "PBEsol relaxation of the crystal, in VASP, 2 runs (16 atoms): 425 to 2,589 s each on 32 vCPUs (AMD EPYC).", "PBEsol relaxations along the path, in VASP, 13 runs (16 atoms): 1,251 to 3,346 s each on 32 vCPUs (AMD EPYC, Intel Xeon).", "RPBE relaxation of the crystal, in VASP, 2 runs (16 atoms): 313 to 2,889 s each on 32 vCPUs (AMD EPYC).", "RPBE relaxations along the path, in VASP, 12 runs (16 atoms): 1,281 to 3,047 s each on 32 vCPUs (AMD EPYC, Intel Xeon)."]}